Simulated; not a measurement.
{"property": "local vibrational modes of a defect", "host": "monoclinic HfO₂", "formula": "HfO2", "defect": "C on a site of O paired with Si on a site of Hf", "symbol": "C_O–Si_Hf", "charge": "+4", "space_group_of_the_host": "P2_1/c", "series": ["Local modes of C on a site of O paired with another defect, in monoclinic HfO₂", "Local modes of C_O–Si_Hf in monoclinic HfO₂, by charge", "Local modes of C_O–Si_Hf(+4) across hosts"], "method": "Every value is calculated by DFT, and not measured, in the plane-wave PAW program VASP 6.6.1, and is in the meta-GGA r²SCAN unless it's under another method's name. The cell has 96 sites, on the lattice of r²SCAN in our DFT code, with one mean-value k-point, a cutoff of 500 eV and the PAW files C_GW_new, Hf_sv_GW, O_GW_new and Si. Its charge has a uniform background, and its forces no correction for that. Each run began with a rough one in PBEsol, from neutral atoms, whose mismatch in charge can set off a BRMIX warning there. The form and spin that it starts from were the lowest at this charge in HSE06, in a search of many sites, shapes and spins in our DFT code, on an earlier build, in which this charge is stable for some Fermi levels. That leaves out states whose carrier spreads into the host's bands. Such a search misses a lower form in about 4% of cases. r²SCAN relaxed that start, and moved each light atom (C#2 and Si#1) by ±0.02 Å along three axes. The other force constants began as the perfect supercell's in r²SCAN, with guessed springs for new bonds. Those that a local mode needs were then calculated, by further moves along it, until at least 95% of it lay along calculated moves. That analysis is by our own code. To compare methods, the screened hybrid HSE06 and the GGAs PBEsol and RPBE were each set to relax the defect in that cell, and to move it there along the highest of those modes, up to three (only the highest of a degenerate set), allowing for a small change in their shape. All keep that one lattice. Each method's own would change its values. There is no dispersion term, spin–orbit coupling, temperature or zero-point expansion of the lattice.", "lab_check": "For modes of heavier atoms, r²SCAN passed a check against 45 measured lines in semiconductors, with none in an oxide. It found no mode for one. Its harmonic values of the rest were 2.0% off on average and 9% at worst, and its changes between defects in one host were 8% off, with the right sign in 269 of the 270 that were over 3%. HSE06 was about 2% off, and PBEsol and RPBE 3 to 4% too low. Over both H and heavier atoms, 45 isotope shifts were 4.6% off. Most of the measured lines were read in abstracts, reviews and tables, and no mode in a gap of the host's bands was among them.", "known_error": "In 95 defects in oxides, nitrides and other crystals with wide gaps, a cell of about twice this size changed local modes by 0.5% on average and 2.6% at most, but for one that relaxed otherwise. A 2×2×2 k-mesh changed those of about 120 defects by 0.2% on average and 3% at most. Harder PAW files at 950 eV changed 115 defects' modes by 0.5% on average and 7% at most. Moving every atom changed three defects' by at most 0.2%. A mode near a band's edge can count as local in one cell and not in another, and one can be missed if it's weakly localised, above all in a gap, or if it lies mostly on a displaced neighbour. Under 1,000 cm⁻¹ HSE06's values, which come from its forces, are now and then rough. ", "definitions": "A local mode here lies outside the perfect crystal's phonon bands (over 1% above their top, or in a gap and 2.5% clear of them), and has at least 30% of its kinetic energy on the light atoms and their neighbours. The defect's other atoms may have modes of their own, which are given apart, and only where they were calculated and lie over 2% above the bands. The point group is that of the atoms within about 3 Å of the defect, to 0.05 Å. Modes that it makes degenerate are given as one, at their mean, since the cell's shape and its k-points can split them, and can lower the point group too. Wavenumbers are harmonic unless they're called anharmonic, and are for each element's commonest isotope. Whether a mode shows in infrared absorption or Raman scattering isn't calculated. A light atom's force constants and own wavenumbers are with every other atom held, along its three principal axes, and aren't lines of a spectrum. Its quartiles are those of the wavenumbers among which its kinetic energy along that axis is shared once all atoms move. Inside the host's bands these are rough, since they rest mostly on the perfect crystal's force constants, and are no sharp lines. A small v is a vacancy.", "structure_in_r²SCAN": {"shape": "One Si lies 0.91 Å from a 7-fold site of Hf, with 4 O at 1.70 to 1.81 Å and 1 C at 1.86 Å. One C lies between the sites, with 2 O at 1.26 to 1.30 Å and 1 Si at 1.86 Å. A 3-fold site of O is empty, 2.79 Å from the Si and 2.03 Å from the C. Those two atoms are 1.86 Å apart.", "point_group": "C1", "atoms_Å": {"Si#1": "0.000 0.000 0.000", "C#2": "-1.605 0.842 -0.407", "O#3": "-2.207 1.520 0.465", "O#4": "-1.887 0.973 -1.669", "O#5": "-0.061 -1.221 1.184", "O#6": "0.749 1.171 -1.062", "O#7": "0.170 -1.242 -1.252", "O#8": "0.299 1.128 1.381"}, "largest_force_left_eV/Å": 0.006}, "electrons_in_r²SCAN": {"net_spin_μB": 0, "least_gap_within_one_spin_at_the_k_point_eV": 3.36, "energies_of_other_net_spins_above_it_unrelaxed_eV": {"2 μB": 3.36}}, "top_of_the_host's_phonon_bands_in_r²SCAN": "820 cm⁻¹, from the force constants of a perfect cell of 144 sites. Those lack the long-range field of the longest longitudinal optical waves, which may lie higher, or in a gap. Without that field a gap among the optical bands can also close, and a mode in it then isn't listed.", "local_modes": [{"r²SCAN_wavenumber_cm⁻¹": 1519, "degeneracy": 1, "lies": "85% above the host's phonon bands", "motion": "It mainly stretches O#3–C#2.", "shares_of_its_kinetic_energy": {"C#2": 0.63, "O#3": 0.36}, "moves_for_a_longest_of_1": {"Si#1": "-0.06 0.03 -0.03", "C#2": "0.61 -0.59 -0.53", "O#3": "-0.36 0.37 0.41"}, "changes_of_bonds_with_those_moves": {"C#2–O#3": 1.63, "C#2–O#4": -0.3, "Si#1–C#2": -0.75}, "isotopes_in_r²SCAN": [{"change": "¹³C in place of ¹²C at C#2", "wavenumber_cm⁻¹": 1482, "shift_cm⁻¹": -36.9}, {"change": "¹⁸O in place of ¹⁶O at O#3", "wavenumber_cm⁻¹": 1489, "shift_cm⁻¹": -30.2}], "by_method_cm⁻¹": {"r²SCAN": 1519, "HSE06": 1574, "PBEsol": 1495, "RPBE": 1489}, "methods'_range_as_%_of_their_mean": 5.6}, {"r²SCAN_wavenumber_cm⁻¹": 1355, "degeneracy": 1, "lies": "65% above the host's phonon bands", "motion": "It mainly stretches O#4–C#2.", "shares_of_its_kinetic_energy": {"C#2": 0.67, "O#4": 0.3}, "moves_for_a_longest_of_1": {"Si#1": "-0.09 0.05 -0.01", "C#2": "0.44 -0.23 0.87", "O#3": "-0.06 0.04 -0.05", "O#4": "-0.19 0.09 -0.55"}, "changes_of_bonds_with_those_moves": {"C#2–O#3": -0.25, "C#2–O#4": 1.54, "Si#1–C#2": -0.77}, "isotopes_in_r²SCAN": [{"change": "¹³C in place of ¹²C at C#2", "wavenumber_cm⁻¹": 1320, "shift_cm⁻¹": -35.2}, {"change": "¹⁸O in place of ¹⁶O at O#4", "wavenumber_cm⁻¹": 1333, "shift_cm⁻¹": -22.6}], "by_method_cm⁻¹": {"r²SCAN": 1355, "HSE06": 1408, "PBEsol": 1340, "RPBE": 1324}, "methods'_range_as_%_of_their_mean": 6.2}, {"r²SCAN_wavenumber_cm⁻¹": 865, "degeneracy": 1, "lies": "5% above the host's phonon bands, but so near them that the longest longitudinal optical waves, which the cell lacks, may reach it", "shares_of_its_kinetic_energy": {"O#3": 0.26, "O#4": 0.26, "Si#1": 0.19, "C#2": 0.15, "O#5": 0.07}, "moves_for_a_longest_of_1": {"Si#1": "0.36 -0.44 0.30", "C#2": "-0.84 0.23 -0.09", "O#3": "-0.09 0.31 0.95", "O#4": "0.09 -0.17 -0.97", "O#5": "-0.06 0.38 -0.33", "O#6": "0.05 0.12 -0.10", "O#7": "-0.07 0.09 0.04", "O#8": "-0.05 0.02 -0.04"}, "changes_of_bonds_with_those_moves": {"C#2–O#3": 0.4, "C#2–O#4": 0.62, "Si#1–C#2": 1.42, "Si#1–O#5": -1.01, "Si#1–O#6": 0.49, "Si#1–O#7": -0.23}, "isotopes_in_r²SCAN": [{"change": "¹³C in place of ¹²C at C#2", "wavenumber_cm⁻¹": 860, "shift_cm⁻¹": -5.1}, {"change": "³⁰Si in place of ²⁸Si at Si#1", "wavenumber_cm⁻¹": 860, "shift_cm⁻¹": -5.1}], "by_method_cm⁻¹": {"r²SCAN": 865, "HSE06": 878, "PBEsol": 840, "RPBE": 841}, "methods'_range_as_%_of_their_mean": 4.4}], "light_atoms_in_r²SCAN": [{"atom": "C#2", "neighbours_Å": {"O#3": 1.258, "O#4": 1.299, "Si#1": 1.858}, "principal_axes": [{"axis": "0.60 -0.57 -0.57", "force_constant_eV/Å²": 69.3, "own_wavenumber_cm⁻¹": 1253, "quartiles_cm⁻¹": [570, 1520, 1520]}, {"axis": "0.52 -0.27 0.81", "force_constant_eV/Å²": 58.1, "own_wavenumber_cm⁻¹": 1147, "quartiles_cm⁻¹": [780, 1360, 1360]}, {"axis": "0.61 0.78 -0.14", "force_constant_eV/Å²": 16.6, "own_wavenumber_cm⁻¹": 613, "quartiles_cm⁻¹": [550, 670, 690]}]}, {"atom": "Si#1", "neighbours_Å": {"O#5": 1.702, "O#6": 1.75, "O#7": 1.772, "O#8": 1.808, "C#2": 1.858}, "principal_axes": [{"axis": "-0.40 0.75 -0.53", "force_constant_eV/Å²": 42.6, "own_wavenumber_cm⁻¹": 643, "quartiles_cm⁻¹": [430, 610, 810]}, {"axis": "0.78 -0.03 -0.63", "force_constant_eV/Å²": 29.2, "own_wavenumber_cm⁻¹": 533, "quartiles_cm⁻¹": [330, 510, 640]}, {"axis": "0.49 0.66 0.57", "force_constant_eV/Å²": 23.3, "own_wavenumber_cm⁻¹": 476, "quartiles_cm⁻¹": [310, 450, 560]}]}], "bonds_by_method_Å": {"mean from C#2 to O#3 and O#4": {"r²SCAN": 1.279, "HSE06": 1.271, "PBEsol": 1.283, "RPBE": 1.288}, "mean from Si#1 to O#5 and O#6": {"r²SCAN": 1.726, "HSE06": 1.717, "PBEsol": 1.74, "RPBE": 1.749}}, "host_crystal": {"primitive_cell_Å": ["5.1136 0.0000 -0.0068", "0.0000 5.1816 0.0000", "-0.8647 0.0000 5.2237"], "supercell_matrices": {"96 sites": [[0, 0, -2], [2, 0, 1], [-1, -2, 0]]}}, "run_times": ["r²SCAN relaxation, force constants and local modes, in VASP, in the small cell (96 atoms): 3,739 s on 32 vCPUs (AMD EPYC).", "HSE06 relaxation and displacements, in VASP, in the small cell (96 atoms): 6,656 s on 32 vCPUs (AMD EPYC).", "PBEsol relaxation and displacements, in VASP, in the small cell (96 atoms): 1,186 s on 16 vCPUs (AMD EPYC).", "RPBE relaxation and displacements, in VASP, in the small cell (96 atoms): 1,217 s on 16 vCPUs (AMD EPYC).", "r²SCAN single point at another spin, in VASP, in the small cell (96 atoms): 183 s on 32 vCPUs (Intel Xeon)."]}